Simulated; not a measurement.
{"series": "Adsorption of the compounds MF4 on W(110), with half a layer of O in threefold hollows (2×1)", "what_changes": "the central atom M", "about": "These values are gathered from the members' own records, and the series may have further members that aren't given here. A pair of members is compared in the methods that have both. The methods disagree on it if two put it in opposite orders, each by more than any stated margin, and it's otherwise too close to tell if one is within that margin. Signs are counted likewise. A percentage is null where the mean size is within the margin. Agreement between methods doesn't show that they're right.", "quantities": [{"quantity": "adsorption energy, in eV", "methods_and_checks": ["Plane-wave PAW DFT, with one adsorbate in a periodic slab's cell. A learned potential proposed the poses, r²SCAN+rVV10 relaxed the best, and the other functionals took its lowest structure, which they relaxed again on metals and left as it was elsewhere, so another form may be lower in them. Each value is for the lowest structure found in which the adsorbate stays whole, counted from the clean slab and the free adsorbate, and is negative for binding. A member that reacted in every start, or in effect in its lowest structure, is missing. Reactions weren't searched for and no barrier was calculated, so a member with no remark on a lower product may be only metastable too. Members can also differ in their cell, as each one's coverage shows, and unlike surfaces in their slab's thickness and in how fully they're ended."], "members": [{"member": "CF4", "note": "0.9 per nm²; no bond to the surface; its class is unchecked against measurements", "r²SCAN+rVV10": -0.26, "rev-vdW-DF2": -0.17, "vdW-DF2": -0.2}, {"member": "SiF4", "note": "0.9 per nm²; no bond to the surface; its class is unchecked against measurements", "r²SCAN+rVV10": -0.38, "rev-vdW-DF2": -0.26, "vdW-DF2": -0.3}, {"member": "HfF4", "note": "0.9 per nm²; Hf bonded to the surface's O at 2.26 Å; its class is unchecked against measurements", "r²SCAN+rVV10": -1.68, "rev-vdW-DF2": -1.27, "vdW-DF2": -1.22}], "agreement": {"margin": 0.05, "all methods": {"on_each_member's_sign": {"agree": 3, "disagree": 0}, "on_each_pair's_order": {"agree": 3, "disagree": 0}}, "rev-vdW-DF2 against r²SCAN+rVV10": {"on_each_member's_sign": {"agree": 3, "disagree": 0}, "on_each_pair's_order": {"agree": 3, "disagree": 0}, "mean_difference": 0.207, "mean_absolute_difference_as_percent_of_the_mean_size": 26.7, "mean_absolute_difference_in_changes_between_members_as_percent_of_their_mean_size": 22.5}, "vdW-DF2 against r²SCAN+rVV10": {"on_each_member's_sign": {"agree": 3, "disagree": 0}, "on_each_pair's_order": {"agree": 3, "disagree": 0}, "mean_difference": 0.2, "mean_absolute_difference_as_percent_of_the_mean_size": 25.9, "mean_absolute_difference_in_changes_between_members_as_percent_of_their_mean_size": 28.2}}}]}